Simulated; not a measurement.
{"formula": "Hf4Ag3Au", "space_group": "P4mm", "property": "orbital make-up of the electronic states", "method": {"name": "r²SCAN, with Löwdin's projections of the states", "program": "our DFT code", "known_error": "In our tests on 61 crystals, our DFT code and VASP agreed within 0.05 eV on a centre and 1 point on a share nine times in ten, but another choice of orbitals often changes a share by 10 to 60% of itself, and typically moves a centre by 0.1 eV, or by 0.3 for an early metal's d and 0.7 for a metal's p."}, "notes": ["Our DFT code projects the states on free atoms' orbitals, made orthogonal by Löwdin's method, and our own script averages over energy, so counts and shares are approximate.", "A shell's centre is the mean energy of the middle 80% of its filled states, over all its element's atoms, and its marks are the means around their 10% and 90% points. Its count includes its share of the bonds, so a formally empty shell has one too.", "Energies are from the Fermi level, and states are counted down to −12 eV, or −17 for Hf 5d. A shell may have gaps between its marks, so its centre is a mean and needn't be a level. Weight in a distant band can pull a mark far out, and the centre too.", "Densities of states are of both spins, and are converged to about 5%, except beside narrow peaks and in dips. Those at the Fermi level are averaged over about 0.1 eV, so beside a steep edge they take in its tail.", "The rest of the states lies in shells that aren't named, such as most elements' outer s, or in no orbital, as between the atoms. Most metals' empty p shells aren't projected on, so their neighbours' counts and shares take in part of that weight.", "These states are calculated without spin–orbit coupling, which would split Au 5d and Hf 5d."], "values": {"filled_shells": {"Hf 5d": {"electrons_per_atom": 3.1, "centre_eV": -1.87, "lower_mark_eV": -5.4, "upper_mark_eV": -0.4}, "Ag 4d": {"electrons_per_atom": 9.7, "centre_eV": -5.49, "lower_mark_eV": -6.5, "upper_mark_eV": -4.3}, "Au 5d": {"electrons_per_atom": 9.5, "centre_eV": -5.3, "lower_mark_eV": -6.4, "upper_mark_eV": -4.0}}, "states_at_the_fermi_level_per_eV_per_atom": 0.5, "mean_states_per_eV_per_atom_in_ranges_from_the_fermi_level": {"−1.5 to 0 eV": 0.72, "−0.3 to 0 eV": 0.54, "0 to 0.3 eV": 0.44, "0 to 1.5 eV": 0.49}, "shares_at_the_fermi_level_percent": {"Hf 5d": 59, "Ag 4d": 2, "Au 5d": 1, "the rest": 38}, "states_at_the_fermi_level_per_eV_per_atom_of_its_element": {"Hf 5d": 0.59, "Ag 4d": 0.027, "Au 5d": 0.041}}, "structure": {"cell": {"a": 4.868, "c": 6.51}, "sites": [["Hf", "1a", 0, 0, 0], ["Hf", "1b", 0.5, 0.5, 0.007], ["Hf", "2c", 0.5, 0, 0.7166], ["Ag", "1a", 0, 0, 0.474], ["Ag", "2c", 0.5, 0, 0.245], ["Au", "1b", 0.5, 0.5, 0.4857]], "relaxed_in": "r²SCAN", "starting_structure": "a guess, made by putting other elements into another crystal's structure, and relaxing or resizing it with learned potentials"}, "ground_state": {"method": "r²SCAN", "program": "our DFT code", "energy_above_hull_meV_per_atom": 0, "magnetic_order": "none"}, "notes_on_the_results": {"notes": ["Within 1.5 eV of the Fermi level the density of states, per eV and atom and averaged over about 0.1 eV, is highest (1.23) at +1.45 eV. Within 1.5 eV of the Fermi level it is lowest (0.26) at +0.50 eV."]}, "run_times": {"this_property": ["Our DFT code, r²SCAN single point with density of states (8 atoms, 294 k-points, 1,960-point k-mesh for the density of states): 39 s on 16 vCPUs (AMD EPYC)."]}}